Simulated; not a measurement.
{"material": "Im-3m Li(111) on P-3m1 MgO₂H₂(0001)", "family": "metals on semiconductors and insulators", "design": {"substrate": "MgO2H2", "film": "Li", "fit": 1}, "method": "One abrupt interface between two stoichiometric slabs in vacuum, at 0 K, with the film strained to the substrate. Indices are on the axes of each space group's standard setting. Each crystal was relaxed beforehand in r²SCAN+rVV10 in VASP. The learned potential PET-MAD ranked its faces and endings, and with D3 chose the arrangement, and but for magnetic metals and some other magnets set the film's thinning and inner displacements and each slab's far face, which DFT holds as they are. r²SCAN+rVV10 in our DFT code (PAW, 480 eV, dipole correction) relaxed up to 6 Å on each side of the interface, and the same atoms of each slab alone, for up to three pairs of endings. The values are those of the pair with the highest work of separation less the cost of its two cuts, which is the potential's less what the bare slabs gain in DFT. Band edges are those of the unstrained bulk crystals in HSE06, plus any spin–orbit shift from r²SCAN in VASP, lined up by the atoms' potentials in each slab's middle, and followed to the interface along any field there.", "check_against_measurements": {"summary": "The barriers were compared with published measurements on 249 pairs, whatever face was measured and with a pair's two barriers related by its measured gap, and were 0.45 eV off for electrons and 0.53 for holes (root mean square), with the largest misses on wide gaps. Their differences between two substrates under one metal beat predicting none, though for electrons only narrowly without the gaps of over 5 eV, but those between two metals on one substrate didn't: they were 0.44 eV off against 0.38, though 70% of those measured at 0.2 eV or more had the right sign. The works were compared with those of 62 pairs, mostly from liquid drops on ceramics or glass and then raised by 28% (the median by which the solid metals' calculated surface energies exceed their liquids' measured surface tensions), and were 0.76 J/m² too high on average, most of all on nitrides, SiC and diamond, and their differences were worse than predicting none (1.04 against 0.54 J/m²). The dipole is unchecked. Where two metals' barriers were calculated to differ by 0.65 eV or more, the measured difference was typically a third of that, so a ranking of metals is the calculation's, and may not hold in real contacts. The 25 electron barriers that were calculated at 0.6 eV or less, with 1.5 eV or more for holes, were 0.5 eV too low on average. About a fifth of the library was added after this comparison: most of its magnets, ordered alloys and semimetals, every crystal of over 24 atoms, and those with Pr, Nd or a noble gas. Eleven electron barriers with those metals, seven of them Cr's, were then 0.77 eV off, or 0.43 without Cr on BN, which was 2.2 eV too low. Three more were stopped unfinished.", "properties": {"electron barrier": {"bar": "missed, with an error in a change of substrate of 0.63 eV, against a bar of 0.40 and 1.31 for predicting no change", "least_change_taken_as_resolved": "0.65 eV"}, "hole barrier": {"bar": "missed, with an error in a change of substrate of 0.80 eV, against a bar of 0.40 and 1.71 for predicting no change", "least_change_taken_as_resolved": "0.8 eV"}}, "failed": {"a barrier's change between two metals on one substrate": "an error of 0.44 eV, against a bar of 0.40 and 0.38 for predicting no change", "work of separation": "an error in a change of 1.04 J/m², against a bar of 0.45 and 0.54 for predicting no change"}}, "known_limit": "Against measurements of liquid metals on crystals with a gap, this method's works of separation did worse than predicting no change. They are those of ideal, clean faces, and can be many times the measured ones, above all on diamond, SiC and nitrides.", "warnings": ["Nothing tests whether the two crystals would react, or whether this interface could be grown. Other faces, endings or oxygen contents can give very different values."], "caution": "Some of these results are doubtful; see the notes after them.", "substrate": {"formula": "MgO2H2", "space_group": "P-3m1", "lattice_lengths_A": [3.12, 3.12, 4.574], "face": "(0001)", "cells_in_the_ending": 1, "outer_planes_before_relaxing": "H, O at 1.0 Å, Mg at 2.0 Å", "hse06_gap_eV": 6.54, "r2scan_rvv10_gap_without_spin_orbit_coupling_eV": 5.34, "spin_orbit_coupling_included": false, "bare_ionisation_energy_eV": 5.52, "bare_electron_affinity_eV": -1.03}, "film": {"formula": "Li", "space_group": "Im-3m", "lattice_lengths_A": [3.474, 3.474, 3.474], "face": "(111)", "cells_in_the_ending": 1, "outer_planes_before_relaxing": "Li, Li at 1.0 Å, Li at 2.0 Å", "note": "The lattice lengths are the unstrained crystal's, and the bare levels the strained film's.", "bare_work_function_eV": 2.88}, "fit": "3 cells of Li(111) on 7 of MgO₂H₂(0001), with [11-2] along [5-4-10], in 59.0 Å² and 176 atoms; the film is strained by −3.0% and −3.0% in the plane and +1.9% along its normal", "values": {"electron_barrier_eV": 0.58, "hole_barrier_eV": 5.97, "work_of_separation_J_per_m2": 0.57, "shortest_distance_across_A": 2.02, "interface_dipole_eV": 3.33}, "standard_errors": {"electron_barrier_eV": 0.11, "hole_barrier_eV": 0.11, "interface_dipole_eV": 0.11}, "definitions": {"electron_barrier_eV": "The substrate's conduction edge less the Fermi level.", "hole_barrier_eV": "The Fermi level less the substrate's valence edge.", "work_of_separation_J_per_m2": "The energy to part the interface into two relaxed slabs, with the film still strained.", "shortest_distance_across_A": "The shortest distance between an atom of the substrate and one of the film.", "interface_dipole_eV": "How far joining raises the film's levels against the substrate's, from where a common vacuum level puts them.", "standard_errors": "Rough allowances for tied endings, a field in a slab, charge in r²SCAN's bands or a semimetal's gap on the k-mesh. They aren't statistical, and leave out the method's own error."}, "search": ["the learned potential PET-MAD, with D3's dispersion, relaxed 32 placings, and has a work of separation of 0.68 J/m² for this one", "MgO₂H₂ ends, before relaxing and in one cell of its face, in H, O at 1.0 Å, Mg at 2.0 Å"], "other_endings": [], "bonding": "shortest distance across 2.02 Å (Li–H, the film's atom first); contacts within 1.17 times their covalent radii and 0.7 Å of both atoms' shortest: Li–O 10.2 per nm² at 2.05–2.13 Å", "structure": {"cell_A": [[-1.56, 8.105, 0.0], [-6.239, -5.404, 0.0], [0.0, 0.0, 43.2]], "symbols": "H O Mg O H H O Mg O H H O Mg O H H O Mg O H H O Mg O H H O Mg O H H O Mg O H H O Mg O H H O Mg O H H O Mg O H H O Mg O H H O Mg O H H O Mg O H H O Mg O H H O Mg O H H O Mg O H H O Mg O H H O Mg O H H O Mg O H H O Mg O H H O Mg O H H O Mg O H H O Mg O H H O Mg O H H O Mg O H H O Mg O H H O Mg O H H O Mg O H Li Li Li Li Li Li Li Li Li Li Li Li Li Li Li Li Li Li Li Li Li Li Li Li Li Li Li Li Li Li Li Li Li Li Li Li", "substrate_atoms": 140, "positions_from_the_learned_potential_A": [[-3.11, -1.81, 6.62], [-3.11, -1.81, 7.58], [-4.68, -2.71, 8.6], [-4.67, -0.91, 9.65], [-4.68, -0.9, 10.61], [-3.12, -1.8, 11.23], [-3.12, -1.8, 12.19], [-4.68, -2.7, 13.23], [-4.68, -0.9, 14.27], [-4.68, -0.9, 15.23], [-3.12, -1.8, 15.8], [-3.12, -1.8, 16.77], [-4.68, -2.7, 17.8], [-4.68, -0.9, 18.84], [-4.74, -0.9, 19.8], [-3.24, -1.84, 20.43], [-3.15, -1.81, 21.38], [-4.67, -2.68, 22.48], [-4.76, -0.88, 23.51], [-4.41, -0.61, 24.38], [-4.67, 0.89, 6.62], [-4.67, 0.9, 7.58], [-6.23, -0.0, 8.6], [-6.23, 1.8, 9.65], [-6.24, 1.8, 10.61], [-4.68, 0.9, 11.23], [-4.68, 0.9, 12.19], [-6.24, 0.0, 13.23], [-6.24, 1.8, 14.27], [-6.24, 1.8, 15.23], [-4.68, 0.9, 15.8], [-4.68, 0.9, 16.77], [-6.24, 0.0, 17.8], [-6.24, 1.8, 18.84], [-6.23, 1.86, 19.8], [-4.69, 0.92, 20.39], [-4.68, 0.92, 21.35], [-6.25, 0.06, 22.36], [-6.2, 1.88, 23.51], [-6.17, 1.44, 24.38], [-1.55, 0.89, 6.62], [-1.55, 0.9, 7.58], [-3.12, -0.0, 8.6], [-3.11, 1.8, 9.65], [-3.12, 1.8, 10.61], [-1.56, 0.9, 11.23], [-1.56, 0.9, 12.19], [-3.12, 0.0, 13.23], [-3.12, 1.8, 14.27], [-3.12, 1.8, 15.23], [-1.56, 0.9, 15.8], [-1.56, 0.9, 16.77], [-3.12, 0.0, 17.8], [-3.12, 1.8, 18.84], [-3.09, 1.76, 19.8], [-1.5, 0.89, 20.51], [-1.56, 0.91, 21.47], [-3.16, -0.02, 22.36], [-3.09, 1.74, 23.51], [-3.5, 1.93, 24.38], [-3.11, 3.59, 6.62], [-3.11, 3.6, 7.58], [-4.68, 2.7, 8.6], [-4.67, 4.5, 9.65], [-4.68, 4.5, 10.61], [-3.12, 3.6, 11.23], [-3.12, 3.6, 12.19], [-4.68, 2.7, 13.23], [-4.68, 4.5, 14.27], [-4.68, 4.5, 15.23], [-3.12, 3.6, 15.8], [-3.12, 3.6, 16.77], [-4.68, 2.7, 17.8], [-4.68, 4.5, 18.84], [-4.63, 4.45, 19.8], [-3.03, 3.56, 20.42], [-3.09, 3.6, 21.38], [-4.64, 2.7, 22.36], [-4.67, 4.48, 23.52], [-4.3, 4.73, 24.4], [-6.23, 3.59, 6.62], [-6.23, 3.6, 7.58], [-7.79, 2.7, 8.6], [-6.23, -3.61, 9.65], [-6.24, -3.61, 10.61], [-6.24, 3.6, 11.23], [-6.24, 3.6, 12.19], [0.0, 0.0, 13.23], [-6.24, -3.6, 14.27], [-6.24, -3.6, 15.23], [-6.24, 3.6, 15.8], [-6.24, 3.6, 16.77], [0.0, 0.0, 17.8], [-6.24, -3.6, 18.84], [-6.25, -3.59, 19.8], [-6.26, 3.68, 20.51], [-6.24, 3.62, 21.47], [-0.0, 0.0, 22.47], [-6.24, -3.59, 23.6], [-6.24, -3.6, 24.59], [-6.23, -1.81, 6.62], [-6.23, -1.81, 7.58], [-1.56, 2.7, 8.6], [-1.55, 4.5, 9.65], [-1.56, 4.5, 10.61], [-6.24, -1.8, 11.23], [-6.24, -1.8, 12.19], [-1.56, 2.7, 13.23], [-1.56, 4.5, 14.27], [-1.56, 4.5, 15.23], [-6.24, -1.8, 15.8], [-6.24, -1.8, 16.77], [-1.56, 2.7, 17.8], [-1.56, 4.5, 18.84], [-1.55, 4.59, 19.79], [-6.29, -1.83, 20.51], [-6.25, -1.79, 21.47], [-1.57, 2.72, 22.47], [-1.54, 4.54, 23.52], [-1.93, 4.75, 24.39], [-1.55, 6.29, 6.62], [-1.55, 6.3, 7.58], [-3.12, 5.4, 8.6], [-1.55, -0.91, 9.65], [-1.56, -0.9, 10.61], [-1.56, 6.3, 11.23], [-1.56, 6.3, 12.19], [-3.12, 5.4, 13.23], [-1.56, -0.9, 14.27], [-1.56, -0.9, 15.23], [-1.56, 6.3, 15.8], [-1.56, 6.3, 16.77], [-3.12, 5.4, 17.8], [-1.56, -0.9, 18.84], [-1.65, -0.92, 19.79], [-1.56, 6.44, 20.43], [-1.57, 6.35, 21.39], [-3.12, 5.42, 22.32], [-1.6, -0.88, 23.52], [-1.59, -1.32, 24.4], [-6.24, -3.58, 36.58], [-4.16, -1.78, 35.22], [-6.76, -0.88, 34.51], [-6.24, -3.58, 33.48], [-4.16, -1.79, 32.35], [-6.77, -0.89, 31.45], [-6.24, -3.59, 30.38], [-4.1, -1.83, 29.48], [-6.6, -0.9, 28.26], [-6.23, -3.6, 27.29], [-3.9, -1.88, 26.63], [-6.29, -1.42, 24.78], [-3.13, 5.43, 36.58], [-7.28, 1.82, 35.22], [-2.08, 0.02, 34.51], [-3.12, 5.42, 33.48], [-7.28, 1.82, 32.35], [-2.09, 0.01, 31.45], [-3.13, 5.41, 30.56], [-7.39, 1.79, 29.47], [-2.16, 0.15, 28.25], [-3.14, 5.39, 27.82], [-7.54, 1.63, 26.64], [-1.87, 0.68, 24.78], [-4.68, 0.92, 36.58], [-2.6, 2.72, 35.22], [-5.2, 3.62, 34.51], [-4.68, 0.92, 33.48], [-2.6, 2.72, 32.35], [-5.21, 3.62, 31.45], [-4.7, 0.92, 30.27], [-2.58, 2.78, 29.48], [-5.3, 3.49, 28.28], [-4.7, 0.95, 27.06], [-2.62, 2.99, 26.64], [-5.88, 3.46, 24.79]], "relaxed_positions_A": [[-3.11, -1.81, 6.62], [-3.11, -1.81, 7.58], [-4.68, -2.71, 8.6], [-4.67, -0.91, 9.65], [-4.68, -0.9, 10.61], [-3.12, -1.8, 11.23], [-3.12, -1.8, 12.19], [-4.68, -2.7, 13.23], [-4.68, -0.9, 14.27], [-4.68, -0.9, 15.23], [-3.12, -1.8, 15.8], [-3.12, -1.8, 16.77], [-4.68, -2.7, 17.8], [-4.68, -0.9, 18.84], [-4.73, -0.89, 19.8], [-3.24, -1.85, 20.42], [-3.15, -1.81, 21.37], [-4.67, -2.69, 22.5], [-4.77, -0.87, 23.5], [-4.44, -0.61, 24.38], [-4.67, 0.89, 6.62], [-4.67, 0.9, 7.58], [-6.23, -0.0, 8.6], [-6.23, 1.8, 9.65], [-6.24, 1.8, 10.61], [-4.68, 0.9, 11.23], [-4.68, 0.9, 12.19], [-6.24, 0.0, 13.23], [-6.24, 1.8, 14.27], [-6.24, 1.8, 15.23], [-4.68, 0.9, 15.8], [-4.68, 0.9, 16.77], [-6.24, 0.0, 17.8], [-6.24, 1.8, 18.84], [-6.22, 1.85, 19.8], [-4.68, 0.91, 20.37], [-4.68, 0.91, 21.34], [-6.25, 0.06, 22.38], [-6.18, 1.88, 23.5], [-6.13, 1.46, 24.38], [-1.55, 0.89, 6.62], [-1.55, 0.9, 7.58], [-3.12, -0.0, 8.6], [-3.11, 1.8, 9.65], [-3.12, 1.8, 10.61], [-1.56, 0.9, 11.23], [-1.56, 0.9, 12.19], [-3.12, 0.0, 13.23], [-3.12, 1.8, 14.27], [-3.12, 1.8, 15.23], [-1.56, 0.9, 15.8], [-1.56, 0.9, 16.77], [-3.12, 0.0, 17.8], [-3.12, 1.8, 18.84], [-3.1, 1.76, 19.8], [-1.51, 0.88, 20.49], [-1.56, 0.9, 21.45], [-3.17, -0.03, 22.39], [-3.1, 1.73, 23.5], [-3.48, 1.89, 24.39], [-3.11, 3.59, 6.62], [-3.11, 3.6, 7.58], [-4.68, 2.7, 8.6], [-4.67, 4.5, 9.65], [-4.68, 4.5, 10.61], [-3.12, 3.6, 11.23], [-3.12, 3.6, 12.19], [-4.68, 2.7, 13.23], [-4.68, 4.5, 14.27], [-4.68, 4.5, 15.23], [-3.12, 3.6, 15.8], [-3.12, 3.6, 16.77], [-4.68, 2.7, 17.8], [-4.68, 4.5, 18.84], [-4.62, 4.45, 19.8], [-3.01, 3.54, 20.42], [-3.09, 3.6, 21.37], [-4.63, 2.69, 22.39], [-4.66, 4.47, 23.51], [-4.3, 4.7, 24.39], [-6.23, 3.59, 6.62], [-6.23, 3.6, 7.58], [-7.79, 2.7, 8.6], [-6.23, -3.61, 9.65], [-6.24, -3.61, 10.61], [-6.24, 3.6, 11.23], [-6.24, 3.6, 12.19], [0.0, 0.0, 13.23], [-6.24, -3.6, 14.27], [-6.24, -3.6, 15.23], [-6.24, 3.6, 15.8], [-6.24, 3.6, 16.77], [0.0, 0.0, 17.8], [-6.24, -3.6, 18.84], [-6.24, -3.6, 19.8], [-6.24, 3.67, 20.49], [-6.24, 3.61, 21.45], [-0.0, 0.0, 22.5], [-6.24, -3.59, 23.55], [-6.25, -3.6, 24.54], [-6.23, -1.81, 6.62], [-6.23, -1.81, 7.58], [-1.56, 2.7, 8.6], [-1.55, 4.5, 9.65], [-1.56, 4.5, 10.61], [-6.24, -1.8, 11.23], [-6.24, -1.8, 12.19], [-1.56, 2.7, 13.23], [-1.56, 4.5, 14.27], [-1.56, 4.5, 15.23], [-6.24, -1.8, 15.8], [-6.24, -1.8, 16.77], [-1.56, 2.7, 17.8], [-1.56, 4.5, 18.84], [-1.55, 4.59, 19.8], [-6.29, -1.83, 20.49], [-6.25, -1.79, 21.45], [-1.57, 2.71, 22.5], [-1.54, 4.55, 23.5], [-1.91, 4.76, 24.39], [-1.55, 6.29, 6.62], [-1.55, 6.3, 7.58], [-3.12, 5.4, 8.6], [-1.55, -0.91, 9.65], [-1.56, -0.9, 10.61], [-1.56, 6.3, 11.23], [-1.56, 6.3, 12.19], [-3.12, 5.4, 13.23], [-1.56, -0.9, 14.27], [-1.56, -0.9, 15.23], [-1.56, 6.3, 15.8], [-1.56, 6.3, 16.77], [-3.12, 5.4, 17.8], [-1.56, -0.9, 18.84], [-1.64, -0.93, 19.8], [-1.56, 6.44, 20.42], [-1.57, 6.34, 21.37], [-3.12, 5.41, 22.35], [-1.61, -0.89, 23.51], [-1.6, -1.32, 24.39], [-6.26, -3.57, 36.6], [-4.18, -1.77, 35.25], [-6.78, -0.87, 34.53], [-6.26, -3.58, 33.5], [-4.18, -1.78, 32.38], [-6.78, -0.88, 31.48], [-6.24, -3.6, 30.34], [-4.11, -1.84, 29.44], [-6.63, -0.88, 28.2], [-6.24, -3.6, 27.32], [-3.93, -1.89, 26.61], [-6.32, -1.38, 24.84], [-3.14, 5.43, 36.6], [-7.3, 1.83, 35.25], [-2.1, 0.03, 34.53], [-3.14, 5.43, 33.5], [-7.3, 1.82, 32.38], [-2.1, 0.02, 31.48], [-3.14, 5.43, 30.49], [-7.36, 1.77, 29.45], [-2.16, 0.15, 28.23], [-3.16, 5.43, 27.67], [-7.51, 1.63, 26.62], [-1.9, 0.62, 24.87], [-4.7, 0.93, 36.6], [-2.62, 2.73, 35.25], [-5.22, 3.63, 34.53], [-4.7, 0.93, 33.5], [-2.62, 2.72, 32.38], [-5.22, 3.62, 31.48], [-4.68, 0.92, 30.24], [-2.57, 2.81, 29.45], [-5.29, 3.48, 28.22], [-4.67, 0.92, 27.06], [-2.61, 3.0, 26.62], [-5.83, 3.46, 24.86]], "largest_force_eV_per_A": 0.018}, "notes_on_the_results": {"warnings": ["The slab of MgO₂H₂ carries a field, by which its levels are put 0.74 eV lower at the interface than in its middle. The values are less sure for that."]}, "run_times": ["structure search with the learned potential PET-MAD and D3 (176 atoms): 722 s on 16 vCPUs (AMD EPYC).", "r²SCAN+rVV10 potentials and edges of a bulk crystal in our DFT code (5 atoms): 3 s on 16 vCPUs (AMD EPYC).", "HSE06 band edges of a bulk crystal in our DFT code (5 atoms): 7 s on 16 vCPUs (AMD EPYC).", "r²SCAN+rVV10 relaxation of a slab in our DFT code (176 atoms): 1,673 s on 16 vCPUs (Intel Xeon).", "r²SCAN+rVV10 single point of a slab in our DFT code (176 atoms): 1,217 s on 16 vCPUs (AMD EPYC).", "r²SCAN+rVV10 relaxation of a slab in our DFT code, 2 runs (36 to 140 atoms): 15 to 28 s each on 16 vCPUs (AMD EPYC).", "r²SCAN+rVV10 single point of a slab in our DFT code, 2 runs (36 to 140 atoms): 15 to 80 s each on 16 vCPUs (AMD EPYC, Intel Xeon)."]}